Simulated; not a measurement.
{"formula": "BaBON", "space_group": "P2_1/c", "property": "orbital make-up of the electronic states", "method": {"name": "r²SCAN, with Löwdin's projections of the states", "program": "our DFT code", "known_error": "In our tests on 61 crystals, our DFT code and VASP agreed within 0.05 eV on a centre and 1 point on a share nine times in ten, but another choice of orbitals often changes a share by 10 to 60% of itself, and typically moves a centre by 0.1 eV, or by 0.3 for an early metal's d and 0.7 for a metal's p."}, "notes": ["Our DFT code projects the states on free atoms' orbitals, made orthogonal by Löwdin's method, and our own script averages over energy, so counts and shares are approximate.", "A shell's centre is the mean energy of the middle 80% of its filled states, over all its element's atoms, and its marks are the means around their 10% and 90% points. Its count includes its share of the bonds, so a formally empty shell has one too.", "What a shell has below the lowest energy that is counted, as in the 2s bands of N, O and F, is left out, so its count can be short.", "Energies are from the valence-band top, and states are counted down to −12 eV, or −17 for Ba 5p. A shell may have gaps between its marks, so its centre is a mean and needn't be a level. Weight in a distant band can pull a mark far out, and the centre too.", "The shares of the highest filled and the lowest empty state are means over any states that are degenerate with them. Those within 0.3 eV can differ, since a flatter band nearby can outweigh that state.", "The rest of the states lies in shells that aren't named, such as most elements' outer s, or in no orbital, as between the atoms. At the lowest empty state it is so large that the named shells are a poor description. Most metals' empty p shells aren't projected on, so their neighbours' counts and shares take in part of that weight.", "The empty d shell of Ba is projected on for the shares, and not for the counts.", "The d shell of Ba is wide enough to take in part of the neighbours' states, so its weight in the filled states can be too high.", "These states are calculated without spin–orbit coupling, which would split Ba 5p.", "The remaining notes are on the crystal's structure and ground state.", "The gap in r²SCAN is typically 20 to 30% too narrow, by our tests."], "values": {"filled_shells": {"Ba 5p": {"electrons_per_atom": 5.9, "centre_eV": -11.67, "lower_mark_eV": -12.1, "upper_mark_eV": -10.4}, "B 2p": {"electrons_per_atom": 1.2, "centre_eV": -4.22, "lower_mark_eV": -6.6, "upper_mark_eV": -1.9}, "O 2p": {"electrons_per_atom": 5.1, "centre_eV": -3.14, "lower_mark_eV": -5.9, "upper_mark_eV": -1.3}, "N 2p": {"electrons_per_atom": 4.4, "centre_eV": -2.41, "lower_mark_eV": -6.3, "upper_mark_eV": -0.3}}, "shares_within_0.3_eV_of_the_valence_band_top_percent": {"N 2p": 76, "O 2p": 8, "Ba 5d": 7, "B 2p": 3, "the rest": 6}, "shares_within_0.3_eV_of_the_conduction_band_bottom_percent": {"Ba 5d": 61, "B 2p": 6, "O 2p": 5, "N 2p": 3, "the rest": 25}, "shares_of_the_highest_filled_state_percent": {"N 2p": 77, "O 2p": 7, "Ba 5d": 6, "B 2p": 3, "the rest": 7}, "shares_of_the_lowest_empty_state_percent": {"Ba 5d": 42, "B 2p": 4, "O 2p": 2, "N 2p": 1, "the rest": 51}}, "structure": {"cell": {"a": 6.846, "b": 8.213, "c": 14.41, "beta": 117.88}, "sites": [["Ba", "4e", 0.1985, 0.1243, 0.3181], ["Ba", "4e", 0.2596, 0.1343, 0.6051], ["Ba", "4e", 0.2633, 0.6112, 0.6091], ["B", "4e", 0.1783, 0.0238, 0.8866], ["B", "4e", 0.1867, 0.7264, 0.893], ["B", "4e", 0.3392, 0.6279, 0.2927], ["O", "4e", 0.1733, 0.1597, 0.9441], ["O", "4e", 0.1896, 0.5948, 0.9565], ["O", "4e", 0.4747, 0.6291, 0.2422], ["N", "4e", 0.0756, 0.6252, 0.4001], ["N", "4e", 0.2766, 0.0305, 0.816], ["N", "4e", 0.288, 0.7156, 0.8238]], "relaxed_in": "r²SCAN", "starting_structure": "a guess, made by putting other elements into another crystal's structure, and relaxing or resizing it with learned potentials"}, "ground_state": {"method": "r²SCAN", "program": "our DFT code", "energy_above_hull_meV_per_atom": 0, "magnetic_order": "none"}, "notes_on_the_results": {"notes": ["The highest energy at which Ba 5p holds most of the states is −11.13 eV, and the next band begins 4.20 eV above that."]}, "run_times": {"this_property": ["Our DFT code, r²SCAN single point with density of states, 2 runs (48 atoms, 36 k-points, 280-point k-mesh for the density of states): 2.0 to 2.6 min each on 16 vCPUs (AMD EPYC).", "Of these, the runs added for the analysis of the shells (methods run: r²SCAN) used 41 vCPU-minutes.", "Of these, the runs added for the analysis of the band edges (methods run: r²SCAN) used 32 vCPU-minutes.", "A calculation may also rest on runs that weren't added for it."]}}